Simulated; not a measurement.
{"material": "R-3m KYS₂(0001) on P-6m2 InSe(0001)", "family": "junctions of semiconductors and insulators", "design": {"substrate": "InSe P-6m2", "film": "KYS2", "fit": 1}, "method": "One abrupt interface between two stoichiometric slabs in vacuum, at 0 K, with the film strained to the substrate. Indices are on the axes of each space group's standard setting. Each crystal was relaxed beforehand in r²SCAN+rVV10 in VASP. The learned potential PET-MAD ranked its faces and endings, and with D3 chose the arrangement, and but for magnetic metals and some other magnets set the film's thinning and inner displacements and each slab's far face, which DFT holds as they are. r²SCAN+rVV10 in our DFT code (PAW, 480 eV, dipole correction) relaxed up to 6 Å on each side of the interface, and the same atoms of each slab alone, for up to three pairs of endings. The values are those of the pair with the highest work of separation less the cost of its two cuts, which is the potential's less what the bare slabs gain in DFT. Band edges are those of the unstrained bulk crystals in HSE06, plus any spin–orbit shift from r²SCAN in VASP, lined up by the atoms' potentials in each slab's middle, and followed to the interface along any field there.", "check_against_measurements": {"summary": "The valence offsets were compared with published measurements on 103 pairs, whatever face was measured, and the conduction offsets on 40, many of them derived from measured gaps. They were 0.91 and 0.93 eV off (root mean square). Half of the valence offsets were within 0.38 eV, but 19 missed by over 1 eV, and the worst by 3.9 eV. Sorted afterwards, those with a face that is said to be made neutral by a partly filled plane, or with a warning of a field, did no better than predicting no change, and those with a gap of over 6 eV were about 1.2 eV off. The work and the dipole are unchecked. About a fifth of the library was added after this comparison: most of its magnets, ordered alloys and semimetals, every crystal of over 24 atoms, and those with Pr, Nd or a noble gas.", "properties": {"valence offset": {"bar": "missed, with a mean error in a change of 0.92 eV, against a bar of 0.35 and 1.76 for predicting no change", "least_change_taken_as_resolved": "0.95 eV"}, "conduction offset": {"bar": "missed, with a mean error in a change of 0.70 eV, against a bar of 0.35 and 1.42 for predicting no change", "least_change_taken_as_resolved": "0.95 eV"}}}, "known_limit": "Our DFT code often warns that a k-mesh, which is shifted off Γ, lacks the crystal's symmetry. For 107 bulk crystals with that warning, the HSE06 gaps were within 0.1 eV of VASP's. Its effect on the slabs is untested.", "warnings": ["Nothing tests how far the two crystals would react in time, or whether this interface could be grown. Other faces, endings or oxygen contents can give very different values."], "caution": "Some of these results are doubtful; see the notes after them.", "substrate": {"formula": "InSe", "space_group": "P-6m2", "lattice_lengths_A": [4.026, 4.026, 16.891], "face": "(0001)", "cells_in_the_ending": 1, "outer_planes_before_relaxing": "Se, In at 1.3 Å", "on_the_relaxed_bare_face": "each element's outermost atom lies at a depth of 0.0 Å for Se and 1.3 Å for In", "hse06_gap_eV": 1.1, "r2scan_rvv10_gap_without_spin_orbit_coupling_eV": 0.79, "spin_orbit_coupling_included": true, "bare_ionisation_energy_eV": 5.66, "bare_electron_affinity_eV": 4.56}, "film": {"formula": "KYS2", "space_group": "R-3m", "lattice_lengths_A": [4.027, 4.027, 21.817], "face": "(0001)", "cells_in_the_ending": 2, "outer_planes_before_relaxing": "K, S₂ at 2.2 Å", "on_the_relaxed_bare_face": "each element's outermost atom lies at a depth of 0.0 Å for K, 1.8 Å for S and 3.3 Å for Y", "note": "The lattice lengths are the unstrained crystal's, and the bare levels the strained film's.", "hse06_gap_eV": 3.25, "r2scan_rvv10_gap_without_spin_orbit_coupling_eV": 2.68, "spin_orbit_coupling_included": true, "bare_ionisation_energy_eV": 2.44, "bare_electron_affinity_eV": -0.81}, "fit": "2 cells of KYS₂(0001) on 2 of InSe(0001), with [11-20] along [11-20], in 28.1 Å² and 56 atoms; the film is strained by +0.0% and +0.0% in the plane and +0.1% along its normal", "values": {"valence_offset_eV": 1.1, "conduction_offset_eV": 3.25, "work_of_separation_J_per_m2": 0.24, "shortest_distance_across_A": 3.51, "interface_dipole_eV": -2.12, "alignment": "staggered (type II), with the lower conduction edge in InSe and the higher valence edge in KYS₂"}, "standard_errors": {"valence_offset_eV": 0.2, "conduction_offset_eV": 0.2, "interface_dipole_eV": 0.2}, "definitions": {"valence_offset_eV": "The film's valence edge less the substrate's.", "conduction_offset_eV": "The film's conduction edge less the substrate's.", "work_of_separation_J_per_m2": "The energy to part the interface into two relaxed slabs, with the film still strained.", "shortest_distance_across_A": "The shortest distance between an atom of the substrate and one of the film.", "interface_dipole_eV": "How far joining raises the film's levels against the substrate's, from where a common vacuum level puts them.", "standard_errors": "Rough allowances for tied endings, a field in a slab, charge in r²SCAN's bands or a semimetal's gap on the k-mesh. They aren't statistical, and leave out the method's own error."}, "search": ["the learned potential PET-MAD, with D3's dispersion, relaxed 32 placings, and has a work of separation of 0.49 J/m² for this one", "InSe ends, before relaxing and in one cell of its face, in Se, In at 1.3 Å", "KYS₂(0001) is made neutral by a partly filled outer plane, and ends, before relaxing and in 2 cells of its face, in K, S₂ at 2.2 Å"], "other_endings": [], "bonding": "shortest distance across 3.51 Å (K–Se, the film's atom first); contacts within 1.17 times their covalent radii and 0.7 Å of both atoms' shortest: K–Se 10.7 per nm² at 3.51–3.55 Å", "structure": {"cell_A": [[4.026, 0.0, 0.0], [0.0, 6.973, 0.0], [0.0, 0.0, 69.12]], "symbols": "Se In In Se Se In In Se Se In In Se Se In In Se Se In In Se Se In In Se Se In In Se Se In In Se K S S Y Y S S K K S S Y Y S S K K S S Y Y S S K", "substrate_atoms": 32, "positions_from_the_learned_potential_A": [[0.0, 0.01, 7.32], [0.0, 2.33, 8.6], [0.0, 2.32, 11.39], [0.0, 0.0, 12.65], [2.01, 1.16, 15.78], [0.0, 0.0, 17.04], [0.0, 0.0, 19.83], [2.01, 1.16, 21.1], [0.0, 0.0, 24.22], [0.0, 2.32, 25.49], [0.0, 2.32, 28.28], [0.0, 0.0, 29.54], [2.01, 1.16, 32.67], [4.03, 6.97, 33.92], [0.01, 6.94, 36.72], [2.02, 1.16, 38.01], [2.02, 3.49, 7.32], [2.02, 5.82, 8.6], [2.01, 5.81, 11.39], [2.01, 3.49, 12.65], [0.0, 4.65, 15.78], [2.01, 3.49, 17.04], [2.01, 3.49, 19.83], [0.0, 4.65, 21.1], [2.01, 3.49, 24.22], [2.01, 5.81, 25.49], [2.01, 5.81, 28.28], [2.01, 3.49, 29.54], [0.0, 4.65, 32.67], [2.01, 3.49, 33.92], [2.02, 3.51, 36.71], [0.01, 4.64, 38.05], [0.01, 2.31, 61.8], [0.01, 4.6, 59.92], [2.02, 1.13, 59.96], [0.01, 6.91, 58.48], [2.02, 3.46, 58.43], [0.01, 2.26, 56.97], [2.02, 5.78, 56.97], [2.02, 1.12, 54.83], [0.01, 4.6, 54.83], [2.02, 3.44, 52.68], [0.01, 6.93, 52.68], [2.02, 5.77, 51.2], [0.01, 2.28, 51.2], [2.02, 1.12, 49.71], [0.01, 4.6, 49.71], [0.01, 6.93, 47.56], [2.02, 3.44, 47.56], [0.01, 2.3, 45.49], [2.02, 5.75, 45.48], [0.01, 4.62, 43.93], [2.02, 1.1, 43.98], [0.01, 6.94, 42.53], [2.02, 3.43, 42.5], [0.01, 2.26, 40.55]], "relaxed_positions_A": [[0.0, 0.01, 7.32], [0.0, 2.33, 8.6], [0.0, 2.32, 11.39], [0.0, 0.0, 12.65], [2.01, 1.16, 15.78], [0.0, 0.0, 17.04], [0.0, 0.0, 19.83], [2.01, 1.16, 21.1], [0.0, 0.0, 24.22], [0.0, 2.32, 25.49], [0.0, 2.32, 28.28], [0.0, 0.0, 29.54], [2.01, 1.16, 32.67], [4.03, 6.97, 33.92], [0.0, 6.95, 36.71], [2.02, 1.17, 37.96], [2.02, 3.49, 7.32], [2.02, 5.82, 8.6], [2.01, 5.81, 11.39], [2.01, 3.49, 12.65], [0.0, 4.65, 15.78], [2.01, 3.49, 17.04], [2.01, 3.49, 19.83], [0.0, 4.65, 21.1], [2.01, 3.49, 24.22], [2.01, 5.81, 25.49], [2.01, 5.81, 28.28], [2.01, 3.49, 29.54], [0.0, 4.65, 32.67], [2.01, 3.49, 33.93], [2.02, 3.52, 36.71], [0.0, 4.65, 38.01], [0.01, 2.3, 61.84], [0.01, 4.59, 59.96], [2.02, 1.12, 60.0], [0.01, 6.91, 58.52], [2.02, 3.46, 58.48], [0.01, 2.26, 57.01], [2.02, 5.78, 57.01], [2.02, 1.11, 54.88], [0.01, 4.6, 54.88], [2.02, 3.44, 52.72], [0.01, 6.92, 52.72], [2.02, 5.76, 51.24], [0.01, 2.28, 51.24], [2.02, 1.11, 49.75], [0.01, 4.6, 49.75], [0.01, 6.92, 47.6], [2.02, 3.44, 47.6], [0.01, 2.29, 45.46], [2.02, 5.75, 45.46], [0.01, 4.62, 43.94], [2.02, 1.09, 43.98], [0.01, 6.93, 42.5], [2.02, 3.43, 42.48], [0.01, 2.26, 40.63]], "largest_force_eV_per_A": 0.017}, "notes_on_the_results": {"warnings": ["KYS₂'s bare levels, and so the dipole, are those of its partly filled plane, and may be far from a real surface's. So may the line-up, where the crystals hardly bond.", "In r²SCAN's narrower gaps the two crystals' bands overlap, so charge that passes between them may make the offsets too small."]}, "run_times": ["structure search with the learned potential PET-MAD and D3 (56 atoms): 76 s on 16 vCPUs (AMD EPYC).", "r²SCAN+rVV10 potentials and edges of a bulk crystal in our DFT code, 2 runs (4 to 8 atoms): 7 to 8 s each on 16 vCPUs (AMD EPYC, Intel Xeon).", "HSE06 band edges of a bulk crystal in our DFT code, 2 runs (4 to 8 atoms): 9 to 10 s each on 16 vCPUs (AMD EPYC).", "r²SCAN+rVV10 relaxation of a slab in our DFT code, 3 runs (24 to 56 atoms): 31 to 447 s each on 16 vCPUs (Intel Xeon).", "r²SCAN+rVV10 single point of a slab in our DFT code, 3 runs (24 to 56 atoms): 35 to 327 s each on 16 vCPUs (Intel Xeon)."]}